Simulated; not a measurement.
{"title": "Electromigration barriers: the Si vacancy in TiSi", "crystal": {"formula": "TiSi", "structure": "FeB type", "space group": "Pnma (62)", "r²SCAN conventional cell's edges in Å, and its angles": [6.506, 3.631, 4.99, 90.0, 90.0, 90.0]}, "method": "Plane-wave PAW DFT in our DFT code, in a periodic cell of 96 sites, at the perfect crystal's lattice at 0 K, with no spin–orbit coupling or zero-point energy. The learned potential PET-MAD proposed the starting structures, and gives none of the values. Structures and vibrations are r²SCAN's, without spin, with 0.25 eV of Gaussian smearing and k-points about 0.21 Å⁻¹ apart. Energies are single points on an interpolated mesh that is three times as fine, extrapolated from 0.15 eV of smearing to none, each with a search for lower electronic and magnetic states at 0.31 Å⁻¹. PBEsol and RPBE take those structures, scaled to their own volumes of the crystal. The smooth cutoff's middle is 360 eV in r²SCAN and 360 eV in the others. Each energy is corrected to zero pressure, by r²SCAN's stress and bulk modulus.", "lab_check": "This method missed its lab check. The main method differed from the measured values of 12 energies of vacancies' formation and migration by 12% on average; 5 elements' activation energies of self-diffusion by 3% on average; 5 elements' diffusion coefficients at high temperatures by a factor of 6.9 on average (all too low); 7 tracers' activation energies in compounds by 27% on average (5 too high); and 4 tracers' diffusion coefficients in compounds by a factor of 110 on average (all too low). Those are in Al, Co, Cu, Mo, MoSi2, Ni2Si, Ni3Al, NiAl, TiAl and W, and we found no firm value for Ru, Rh or Ir. Only the compounds' tracers were outside our limits. Compounds were taken as exactly stoichiometric, though a slight excess of one element can move their energies by more than these misses.", "our_tests": "In r²SCAN, in five or six crystals of high symmetry, cells of over twice the size moved 24 single defects' formation energies by 2% on average (0.13 eV at most), and 10 vacancies' barriers by 2% (0.08 eV). One of those cells' 9 searches for an interstitial missed its lowest form, by 0.2 eV. Denser k-points moved such energies by under 1% on average, and prefactors by up to threefold. A second search, on another potential, repeated 20 of 20 defects' barriers, and VASP's single points differed on 13 by under 1% on average (0.04 eV at most). A search can still miss a lower form or route. ", "about": "As this defect travels it carries 1 Si atom the other way. A migration barrier is the highest saddle of the lowest route found on which the defect advances without end, over the lowest form that has the same atoms, which needn't lie on that route. How much it carries depends on its number too, so the activation energy adds its formation energy, with atoms taken from or given to the bulk. That is an effective energy at 300 °C, with the chemical potentials that the bulk's single defects set at the exact composition. Rates are from classical harmonic transition-state theory, with the forms in equilibrium with each other, and are poor for barriers under about 0.15 eV. All methods use r²SCAN's vibrations of all the free atoms, in which any mode under 1.0 THz counts as that, but for a saddle's unstable one. Diffusion is that of a walk on the listed hops. A hop with no prefactor of its own takes that of r²SCAN's limiting one, and a form with no vibrations of its own takes the entropy of r²SCAN's lowest. The walk's count of parallel paths can be threefold off. The temperatures stand for a working chip, an accelerated test and the hottest step in making its wiring, at zero pressure. The current's force isn't calculated here. Lengths are in Å, volumes in Å³, charges in e and moments in μB. Bader charges are rough, and are left out where the program found their basins unstable.", "search": {"about": "The potential tried hops of near atoms of either element into an empty site, and of two in a chain where one alone fell back. The defect had to stay within about 5 Å across, with at most three further misplaced atoms or empty sites. It sought no saddle over 7 eV. r²SCAN screened the likely hops by single points, and refined the lowest routes by climbing-image elastic bands.", "on the potential": {"forms": 19, "elastic bands": 25}, "in r²SCAN": {"single points": 4, "relaxations": 1, "elastic bands": 2}}, "effective formation energy of its lowest form, eV": {"r²SCAN": 2.31, "PBEsol": 2.38, "RPBE": 2.09, "spread": "0.29 eV, or 13% of their mean size"}, "supercell": [[6.5063, 0.0, 9.9791], [6.5063, 0.0, -9.9791], [6.5063, 10.8941, 0.0]], "perfect crystal, in r²SCAN": {"Si": {"mean Bader charge": -1.25, "mean Bader volume": 18.8}, "Ti": {"mean Bader charge": 1.25, "mean Bader volume": 10.6}}, "forms, with energies over each method's lowest": [{"form": 1, "energy, eV": {"r²SCAN": 0.0, "PBEsol": 0.0, "RPBE": 0.0}, "in r²SCAN": {"parts": [{"part": "Si vacancy", "neighbours": {"Si": "2 at 2.25", "Ti": "1 at 2.57, 4 at 2.59, 1 at 2.73, 1 at 2.77"}, "neighbours in the perfect cell": {"Si": "2 at 2.39", "Ti": "1 at 2.56, 4 at 2.57, 1 at 2.72, 1 at 2.76"}, "neighbours' mean Bader charges": {"Si": -1.43, "Ti": 1.21}}], "structure": {"elements, in order": "Si47Ti48", "positions": [[2.9736, 2.7233, 0.7243], [6.2186, 2.726, 1.7729], [6.8431, 0.9077, -6.7423], [10.0388, 0.9079, -0.7266], [9.5175, 2.6366, -4.3645], [6.219, 2.7263, 6.7662], [6.8005, 0.9078, -1.7752], [10.0348, 0.9079, 4.2663], [9.4683, 2.7219, 0.7169], [12.7322, 2.7156, 1.7825], [6.7407, 0.9079, 3.2287], [3.5405, 0.9079, -0.7167], [9.4664, 2.7208, 5.7108], [6.2159, 2.7205, -3.217], [6.7937, 0.9079, 8.2065], [10.0446, 4.5376, -0.7216], [9.4731, 6.3559, -4.2694], [12.7254, 6.3594, -3.2182], [6.7927, 4.5356, -1.7726], [10.0389, 4.5331, 4.2683], [9.4744, 6.3554, 0.7228], [12.7266, 6.3513, 1.7769], [6.7943, 4.5415, 3.2207], [3.5383, 4.5392, -0.7199], [9.4731, 6.3541, 5.7097], [6.2192, 6.3506, -3.2181], [13.2986, 4.5419, -1.7718], [10.0402, 8.1842, 4.2836], [9.4799, 9.9865, 0.7242], [12.7248, 9.9837, 1.7729], [13.3032, 8.1783, -6.756], [10.0402, 4.5255, -5.6953], [15.9806, 6.3545, 0.723], [6.2204, 6.3585, 1.7768], [13.3035, 4.5311, 3.223], [16.5508, 8.1721, -0.7217], [16.0239, 10.0735, -4.3649], [12.7251, 9.9836, 6.7659], [13.2989, 8.1743, -1.7725], [10.0387, 8.1768, -5.7109], [15.9746, 9.9879, 0.7169], [12.7319, 9.9943, -8.1965], [13.3006, 8.1684, 3.2206], [10.0445, 8.1707, -0.7201], [9.4664, 9.9892, -4.2682], [12.7219, 9.9894, -3.2172], [6.7923, 8.168, -1.7719], [4.3995, 0.9078, 1.8471], [8.6169, 2.736, -6.8452], [5.3716, 2.7436, 4.3515], [1.1556, 0.9079, 0.6473], [10.9157, 0.9078, -3.1248], [8.6265, 2.7285, -1.883], [11.8693, 2.7217, -0.6373], [7.6326, 0.9078, -4.3457], [10.9009, 0.908, 1.8565], [8.6026, 2.7144, 3.1328], [5.3525, 2.7136, -5.631], [7.6449, 0.9078, 0.6448], [4.391, 0.9079, -3.1295], [8.6158, 2.7241, 8.1262], [5.3606, 2.7199, -0.6367], [7.6335, 0.9079, 5.6242], [10.8933, 4.5292, -3.1373], [8.6158, 6.3492, -1.8549], [11.8681, 6.3553, -0.6401], [7.6705, 4.5176, -4.3403], [10.9041, 4.5371, 1.8552], [8.6147, 6.3596, 3.1397], [11.8612, 6.3543, 4.349], [7.6489, 4.5417, 0.6422], [10.9009, 4.5371, 6.8436], [15.122, 6.3606, -1.8548], [5.3618, 6.3546, -0.6402], [7.6464, 4.5399, 5.6295], [10.9041, 8.1735, 1.8653], [8.6166, 9.9731, 3.1335], [11.8774, 9.9665, 4.3513], [7.6521, 8.1767, 0.6471], [4.398, 4.5362, 1.8653], [8.6145, 6.3499, -6.8392], [11.861, 6.3554, -5.63], [14.1585, 4.5333, 0.6473], [10.8935, 8.1805, 6.8417], [15.1328, 9.9812, -1.8833], [18.3754, 9.9881, -0.6376], [14.1771, 8.1929, -4.3403], [10.9041, 8.1726, -8.1239], [15.1088, 9.9955, 3.1328], [11.8587, 9.9962, -5.6312], [14.1552, 8.1682, 0.6423], [10.9008, 8.1726, -3.1355], [8.6157, 9.9858, -1.8529], [11.8669, 9.99, -0.6368], [14.1527, 8.1702, 5.6295]]}}}], "hops, with energies likewise": [{"hop": 1, "from form": 1, "to form": 1, "moves": ["Si goes 2.12 Å, from Si's site to Si's site"], "saddle, eV": {"r²SCAN": 0.79, "PBEsol": 0.68, "RPBE": 0.67}, "r²SCAN Vineyard prefactor from form 1, THz": 8.0}, {"hop": 2, "from form": 1, "to form": 1, "moves": ["Si goes 3.31 Å along about ⟨201⟩, from Si's site to Si's site"], "saddle, eV": {"r²SCAN": 2.91, "PBEsol": 2.81, "RPBE": 2.63}, "r²SCAN Vineyard prefactor from form 1, THz": 18.0}], "directions": {"along a": {"the hops in one period of r²SCAN's route, each in some orientation and sense": [2, 2], "limiting hop": {"r²SCAN": 2, "PBEsol": 2, "RPBE": 2}, "migration barrier, eV": {"r²SCAN": 2.91, "PBEsol": 2.81, "RPBE": 2.63, "spread": "0.28 eV, or 10% of their mean size"}, "activation energy, with its formation, eV": {"r²SCAN": 5.23, "PBEsol": 5.2, "RPBE": 4.72, "spread": "0.50 eV, or 10% of their mean size"}, "r²SCAN migration volume": 7.8, "rates": {"r²SCAN unstable mode, i THz": 4.6, "r²SCAN Vineyard prefactor from form 1, in the fixed cell, THz": 18.0, "prefactor with thermal expansion, as used, THz": 210.0, "log10 of the passages over one such saddle each way, per second, over the number of defects in the lowest form": {"100 °C": {"r²SCAN": -25.0, "PBEsol": -23.7, "RPBE": -21.2, "spread": 3.8}, "300 °C": {"r²SCAN": -11.3, "PBEsol": -10.4, "RPBE": -8.8, "spread": 2.5}, "400 °C": {"r²SCAN": -7.5, "PBEsol": -6.8, "RPBE": -5.4, "spread": 2.1}}}, "log10 of the defect's own diffusion coefficient at 300 °C, in cm²/s": {"r²SCAN": -26.3, "PBEsol": -25.4, "RPBE": -23.8}, "limiting saddle, in r²SCAN": {"moving atoms": [{"element": "Si", "off the straight line": 0.41, "neighbours": {"Ti": "2 at 2.28, 1 at 2.52, 1 at 2.72, 1 at 2.81"}, "Bader charge": -1.05, "Bader volume": 21.2}], "structure": {"elements, in order": "Si47Ti48", "positions": [[2.9796, 2.7552, 0.6792], [6.1889, 2.7154, 1.781], [8.5096, 0.9079, -6.6331], [10.0448, 0.9079, -0.7191], [9.5149, 2.6385, -4.4131], [6.2072, 2.7172, 6.7766], [6.7986, 0.9079, -1.7597], [10.0945, 0.9079, 4.2463], [9.465, 2.7136, 0.7259], [12.7868, 2.6478, 1.8901], [6.7111, 0.9078, 3.2413], [3.541, 0.9079, -0.7148], [9.4773, 2.7065, 5.7047], [6.2267, 2.7335, -3.2098], [6.7884, 0.9079, 8.229], [10.0381, 4.5286, -0.7148], [9.4753, 6.3886, -4.2414], [12.7274, 6.3534, -3.2049], [6.7955, 4.5365, -1.7651], [10.0491, 4.5173, 4.2703], [9.4674, 6.3426, 0.7247], [12.7156, 6.3694, 1.7726], [6.781, 4.5276, 3.2253], [3.5405, 4.5581, -0.7372], [9.4753, 6.3213, 5.7376], [6.2211, 6.3564, -3.2048], [13.2948, 4.5349, -1.7706], [10.1014, 8.107, 4.3403], [9.4859, 9.9546, 0.6791], [12.6952, 9.9943, 1.7809], [13.2236, 8.1274, -6.7581], [10.1014, 4.6028, -5.6388], [15.9736, 6.3672, 0.7247], [6.2093, 6.3404, 1.7727], [13.2235, 4.5825, 3.2209], [16.5444, 8.1812, -0.7148], [16.0212, 10.0714, -4.4132], [12.7135, 9.9927, 6.7766], [13.3017, 8.1734, -1.7651], [10.0491, 8.1926, -5.7088], [15.9712, 9.9962, 0.7259], [12.7868, 10.062, -8.0889], [13.2873, 8.1822, 3.2252], [10.0468, 8.1518, -0.7372], [9.4773, 10.0034, -4.2744], [12.733, 9.9764, -3.2098], [6.7885, 8.175, -1.7706], [4.2949, 0.9078, 1.8891], [8.6677, 3.1585, -6.941], [5.3549, 2.7462, 4.3595], [1.1819, 0.9078, 0.6599], [10.8886, 0.9079, -3.1239], [8.6319, 2.7228, -1.8954], [11.8812, 2.7266, -0.5987], [7.6158, 0.9079, -4.2748], [10.8985, 0.9078, 1.8494], [8.5894, 2.7025, 3.1411], [5.3653, 2.7296, -5.6189], [7.6336, 0.9078, 0.65], [4.4145, 0.9079, -3.1382], [8.6167, 2.7222, 8.1224], [5.3555, 2.7254, -0.6354], [7.6327, 0.9079, 5.6303], [10.892, 4.5321, -3.1177], [8.6082, 6.3462, -1.845], [11.864, 6.3451, -0.6412], [7.6776, 4.548, -4.3472], [10.9071, 4.5252, 1.8466], [8.6089, 6.3368, 3.1527], [11.872, 6.3496, 4.3696], [7.6427, 4.5303, 0.6487], [10.9121, 4.5263, 6.8413], [15.1145, 6.3637, -1.845], [5.3578, 6.3648, -0.6412], [7.6451, 4.5301, 5.6351], [10.9049, 8.145, 1.8681], [8.6678, 9.5513, 3.0381], [11.8612, 9.9637, 4.3594], [7.6254, 8.1597, 0.6402], [4.3986, 4.5647, 1.8681], [8.6088, 6.3731, -6.8264], [11.872, 6.3603, -5.6094], [14.1317, 4.5501, 0.6403], [10.892, 8.1777, 6.8614], [15.1382, 9.9871, -1.8954], [18.3875, 9.9832, -0.5987], [14.184, 8.1618, -4.3472], [10.907, 8.1846, -8.1325], [15.0957, 10.0074, 3.1411], [11.8716, 9.9803, -5.6188], [14.149, 8.1795, 0.6486], [10.9121, 8.1835, -3.1379], [8.6167, 9.9877, -1.8567], [11.8618, 9.9845, -0.6355], [14.1514, 8.1797, 5.6351]]}}}, "along b": {"the hops in one period of r²SCAN's route, each in some orientation and sense": [1, 1], "limiting hop": {"r²SCAN": 1, "PBEsol": 1, "RPBE": 1}, "migration barrier, eV": {"r²SCAN": 0.79, "PBEsol": 0.68, "RPBE": 0.67, "spread": "0.12 eV, or 17% of their mean size"}, "activation energy, with its formation, eV": {"r²SCAN": 3.1, "PBEsol": 3.06, "RPBE": 2.76, "spread": "0.34 eV, or 11% of their mean size"}, "r²SCAN migration volume": 0.0, "rates": {"r²SCAN unstable mode, i THz": 4.6, "r²SCAN Vineyard prefactor from form 1, in the fixed cell, THz": 8.0, "prefactor with thermal expansion, as used, THz": 8.1, "log10 of the passages over one such saddle each way, per second, over the number of defects in the lowest form": {"100 °C": {"r²SCAN": 2.2, "PBEsol": 3.8, "RPBE": 3.9, "spread": 1.7}, "300 °C": {"r²SCAN": 6.0, "PBEsol": 7.0, "RPBE": 7.0, "spread": 1.0}, "400 °C": {"r²SCAN": 7.0, "PBEsol": 7.8, "RPBE": 7.9, "spread": 0.9}}}, "log10 of the defect's own diffusion coefficient at 300 °C, in cm²/s": {"r²SCAN": -9.5, "PBEsol": -8.5, "RPBE": -8.5}, "limiting saddle, in r²SCAN": {"moving atoms": [{"element": "Si", "off the straight line": 0.0, "neighbours": {"Ti": "2 at 2.47, 2 at 2.49", "Si": "2 at 2.68"}, "Bader charge": -1.12, "Bader volume": 22.1}], "structure": {"elements, in order": "Si47Ti48", "positions": [[2.986, 2.7356, 0.7021], [6.2269, 2.7321, 1.7688], [6.7877, 0.9199, -6.759], [10.0266, 0.8958, -0.7021], [9.7594, 1.8156, -4.9895], [6.2248, 2.7115, 6.759], [6.7856, 0.8993, -1.7689], [10.0397, 0.9048, 4.271], [9.462, 2.725, 0.7045], [12.6942, 2.7249, 1.7594], [6.786, 0.9109, 3.2209], [3.5505, 0.9063, -0.7045], [9.4791, 2.7266, 5.7081], [6.2265, 2.7206, -3.2209], [6.8246, 0.9066, 8.2196], [10.0373, 4.529, -0.7386], [9.4802, 6.2999, -4.2922], [12.7182, 6.3437, -3.2256], [6.8025, 4.5302, -1.7825], [10.0415, 4.547, 4.2676], [9.4744, 6.3569, 0.7142], [12.717, 6.3619, 1.7721], [6.829, 4.5598, 3.2002], [3.5455, 4.5495, -0.7256], [9.4811, 6.3738, 5.7068], [6.2226, 6.3487, -3.2273], [13.2995, 4.5325, -1.7808], [10.0387, 8.2255, 4.2922], [9.4815, 9.9964, 0.7386], [12.7164, 9.9953, 1.7825], [13.3069, 8.1817, -6.7535], [10.0105, 4.4009, -5.639], [15.979, 6.3547, 0.7209], [6.2281, 6.3634, 1.7688], [13.2684, 4.5447, 3.2118], [16.5524, 8.1709, -0.721], [16.0146, 10.1246, -4.3401], [12.7567, 9.9808, 6.7673], [13.2908, 8.1621, -1.7688], [10.0378, 8.1517, -5.7068], [15.9733, 9.976, 0.7256], [12.7256, 9.993, -8.1983], [13.2963, 8.1768, 3.2273], [10.0445, 8.1687, -0.7142], [9.4773, 9.9784, -4.2676], [12.6898, 9.9657, -3.2002], [6.8018, 8.1636, -1.7721], [4.3755, 0.9313, 1.9108], [8.5629, 2.7656, -6.9342], [5.463, 2.7578, 4.3325], [1.1564, 0.9181, 0.6569], [10.9559, 0.8659, -3.0448], [8.6371, 2.7002, -1.9108], [11.8562, 2.7133, -0.6569], [7.5495, 0.8736, -4.3325], [10.8868, 0.9032, 1.8549], [8.6216, 2.7214, 3.1257], [5.3509, 2.723, -5.6323], [7.6463, 0.9047, 0.6402], [4.3909, 0.91, -3.1257], [8.632, 2.7283, 8.1242], [5.3662, 2.7267, -0.6402], [7.6616, 0.9083, 5.6323], [10.9087, 4.4975, -3.1498], [8.6221, 6.341, -1.8715], [11.863, 6.3446, -0.6483], [7.6524, 4.5002, -4.3618], [10.8884, 4.5459, 1.8465], [8.6309, 6.3836, 3.137], [11.8563, 6.3714, 4.3491], [7.6532, 4.5459, 0.6265], [10.9052, 4.5432, 6.8413], [15.1208, 6.3627, -1.8607], [5.3689, 6.3555, -0.6467], [7.6648, 4.5451, 5.6284], [10.8968, 8.1845, 1.8715], [8.6101, 10.028, 3.1498], [11.8665, 10.0252, 4.3618], [7.6558, 8.1809, 0.6482], [4.3994, 4.5483, 1.8739], [8.6198, 6.3223, -6.8399], [11.8493, 6.3212, -5.6438], [14.1506, 4.5369, 0.6378], [10.8991, 8.2032, 6.8398], [15.1194, 9.9772, -1.8739], [18.3808, 9.9886, -0.6377], [14.1759, 8.2043, -4.3353], [10.9043, 8.1628, -8.1184], [15.1199, 9.9823, 3.1378], [11.854, 9.9804, -5.6284], [14.1499, 8.17, 0.6467], [10.888, 8.1419, -3.137], [8.6304, 9.9796, -1.8464], [11.8656, 9.9797, -0.6264], [14.1688, 8.1541, 5.63]]}}}, "along c": {"the hops in one period of r²SCAN's route, each in some orientation and sense": [2, 1, 2, 1], "limiting hop": {"r²SCAN": 2, "PBEsol": 2, "RPBE": 2}, "energies and rates": "the same as along a", "log10 of the defect's own diffusion coefficient at 300 °C, in cm²/s": {"r²SCAN": -26.5, "PBEsol": -25.6, "RPBE": -24.0}}}, "for reference, copper's vacancy, calculated alike": {"migration barrier, eV": {"r²SCAN": 0.81, "PBEsol": 0.82, "RPBE": 0.69}, "activation energy, with its formation, eV": {"r²SCAN": 1.96, "PBEsol": 2.07, "RPBE": 1.68}}, "doubts": ["Some of these results are doubtful; see the notes after them."], "notes_on_the_results": {"doubts": ["The search found other magnetic states, lower by up to 0.03 eV in r²SCAN. Their energies are used, but their structures weren't relaxed again. r²SCAN tends to overstate metals' magnetism."]}, "run_times": ["r²SCAN relaxation of the crystal, and its stresses in each functional, in our DFT code (8 atoms): 76 s on 16 vCPUs (AMD EPYC).", "r²SCAN relaxation in our DFT code (96 atoms): 12 s on 16 vCPUs (AMD EPYC).", "r²SCAN single point, with a search for lower electronic states, in our DFT code (96 atoms): 19 s on one H100.", "PBEsol single point, with a search for lower electronic states, in our DFT code, 2 runs (95 to 96 atoms): 13 to 19 s each on one H200.", "RPBE single point, with a search for lower electronic states, in our DFT code, 4 runs (95 to 96 atoms): 16 to 18 s each on one H200.", "r²SCAN vibrations in our DFT code, 5 runs (95 to 96 atoms): 20 to 345 s each on one H200.", "search for forms and paths on a learned potential (95 atoms): 394 s on 16 vCPUs (AMD EPYC).", "r²SCAN single points on proposed structures in our DFT code (95 atoms): 14 s on one H200.", "r²SCAN relaxation in our DFT code (95 atoms): 12 s on one H200.", "r²SCAN climbing-image elastic band in our DFT code (95 atoms): 21 s on one H200.", "r²SCAN climbing-image elastic band in our DFT code (95 atoms): 24 s on one H100.", "r²SCAN single point, with a search for lower electronic states, in our DFT code, 3 runs (95 atoms): 23 to 34 s each on one H200.", "PBEsol single point, with a search for lower electronic states, in our DFT code, 2 runs (95 atoms): 15 to 17 s each on one H100."]}